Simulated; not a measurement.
{"material": "amorphous Si₄₆Y₃₇Al₁₁La₆ oxide", "family": "silicate, aluminate and oxynitride glasses", "design": {"Al": 11, "Mg": 0, "Sr": 0, "La": 6, "Y": 37, "Sc": 0, "Ta": 0, "Ti": 0, "nitrogen": 0}, "nominal_atomic_percent": {"Si": 16.85, "Y": 13.55, "Al": 4.03, "La": 2.2, "O": 63.37}, "method": "One small cell of this glass, which a learned potential quenched from the melt. r²SCAN in the DFT code relaxed the atoms without spin, in a cell whose volume the potential had set, and HSE06 was run on the result. A gap lies between a cell's highest filled and lowest empty levels at Γ, so tail and defect states count. The formation energy is from the elements' crystals and O₂ and N₂ molecules, with no correction. The quench is many orders of magnitude faster than any real melt's, and the glass has no hydrogen or pores, so a deposited film may be denser or lighter. This composition may crystallise or unmix when it is really melted.", "check_against_measurements": "None of these values has been checked against measurements.", "atoms_in_the_cell": {"Al": 3, "La": 2, "O": 52, "Si": 14, "Y": 11}, "shows_crystalline_order": false, "formation_energy_ev_per_atom": -3.34, "r2scan_gap_ev": 4.845, "hse06_gap_ev": 5.954, "relaxation": {"converged": true, "steps": 11, "energy_change_ev": -0.176, "largest_force_left_ev_per_angstrom": 0.026}, "structure_from_the_learned_potential": {"cubic_cell_side_angstrom": 10.391, "positions_angstrom": {"Al": [[0.704, 8.383, 7.333], [4.909, 2.447, 2.228], [2.215, 2.289, 6.314]], "La": [[8.338, 1.335, 1.894], [5.539, 6.338, 5.885]], "O": [[4.217, 7.967, 7.198], [4.485, 1.791, 0.672], [1.714, 6.935, 7.205], [9.673, 10.303, 9.433], [1.495, 9.775, 8.069], [3.946, 5.413, 7.494], [6.779, 1.275, 6.345], [6.773, 4.206, 7.452], [9.525, 7.241, 3.897], [8.762, 2.304, 3.952], [9.411, 5.027, 7.951], [4.57, 4.577, 10.14], [9.049, 2.805, 6.789], [5.111, 3.976, 5.281], [9.802, 9.98, 3.974], [4.496, 9.826, 9.719], [4.175, 3.962, 2.762], [5.923, 1.51, 8.851], [2.56, 3.273, 4.835], [7.171, 7.774, 4.8], [2.634, 5.988, 1.247], [3.632, 1.779, 7.17], [6.601, 2.973, 2.054], [3.403, 5.812, 4.557], [7.321, 6.641, 7.676], [0.92, 4.954, 2.909], [6.719, 0.204, 0.539], [1.195, 3.276, 7.357], [9.513, 7.974, 8.053], [5.117, 9.701, 5.187], [1.183, 1.167, 5.32], [6.755, 10.152, 3.22], [7.107, 9.311, 7.555], [9.021, 8.933, 1.872], [1.351, 1.549, 9.819], [4.561, 1.282, 3.459], [3.153, 6.939, 9.456], [0.286, 2.077, 1.856], [7.388, 6.637, 2.383], [7.624, 5.282, 4.644], [9.401, 0.05, 6.483], [0.842, 8.781, 5.628], [0.077, 6.358, 0.809], [4.516, 9.126, 2.551], [1.316, 9.361, 0.231], [9.231, 2.474, 10.113], [7.52, 5.098, 9.855], [4.989, 6.872, 0.917], [1.224, 8.225, 2.832], [1.141, 3.997, 0.34], [0.084, 4.704, 5.494], [7.642, 8.067, 9.868]], "Si": [[7.858, 8.081, 8.262], [10.181, 3.971, 6.94], [10.065, 8.605, 3.074], [3.871, 5.947, 0.162], [7.816, 5.15, 8.296], [5.131, 10.191, 3.64], [0.365, 2.559, 0.283], [0.201, 10.276, 5.42], [3.231, 6.837, 7.813], [7.957, 6.663, 3.913], [1.123, 5.286, 1.338], [3.801, 4.223, 4.328], [0.918, 0.038, 9.44], [5.35, 0.735, 10.204]], "Y": [[0.405, 3.021, 3.873], [2.924, 8.411, 1.28], [7.515, 9.904, 5.331], [7.286, 3.148, 5.328], [8.259, 1.235, 8.175], [1.27, 6.431, 4.696], [9.791, 8.125, 10.387], [6.559, 8.543, 1.411], [4.813, 10.234, 7.366], [4.77, 3.419, 8.145], [6.429, 4.976, 1.229]]}}, "structure_relaxed_by_dft": {"cubic_cell_side_angstrom": 10.391, "positions_angstrom": {"Al": [[0.67, 8.388, 7.324], [4.928, 2.439, 2.29], [2.205, 2.282, 6.278]], "La": [[8.339, 1.313, 1.881], [5.466, 6.587, 5.842]], "O": [[4.116, 8.037, 7.231], [4.407, 1.723, 0.798], [1.671, 6.929, 7.262], [9.616, 10.331, 9.412], [1.439, 9.786, 8.064], [3.951, 5.475, 7.497], [6.759, 1.265, 6.38], [6.903, 3.965, 7.656], [9.536, 7.218, 3.832], [8.748, 2.311, 3.945], [9.445, 4.984, 7.964], [4.613, 4.58, 10.107], [9.122, 2.798, 6.705], [5.105, 4.048, 5.461], [9.798, 9.956, 3.974], [4.431, 9.694, 10.027], [4.293, 3.975, 2.882], [5.694, 1.405, 8.865], [2.575, 3.304, 4.847], [7.232, 7.789, 4.81], [2.695, 5.934, 1.279], [3.629, 1.749, 7.087], [6.608, 2.95, 2.02], [3.412, 5.84, 4.576], [7.285, 6.514, 7.696], [0.921, 4.95, 2.881], [6.693, 0.247, 0.529], [1.224, 3.287, 7.333], [9.465, 7.954, 8.001], [5.149, 9.617, 5.181], [1.168, 1.165, 5.289], [6.773, 10.13, 3.218], [7.016, 9.156, 7.439], [9.05, 8.95, 1.833], [1.32, 1.56, 9.781], [4.646, 1.29, 3.567], [3.142, 6.947, 9.49], [0.255, 2.122, 1.82], [7.349, 6.69, 2.379], [7.599, 5.278, 4.586], [9.418, 0.042, 6.487], [0.872, 8.776, 5.625], [0.164, 6.407, 0.782], [4.511, 9.14, 2.568], [1.269, 9.375, 0.203], [9.233, 2.518, 10.046], [7.66, 5.129, 9.949], [5.006, 6.869, 0.897], [1.247, 8.241, 2.842], [1.136, 4.021, 0.306], [0.104, 4.74, 5.479], [7.61, 8.077, 9.813]], "Si": [[7.813, 7.994, 8.21], [10.218, 3.986, 6.915], [10.079, 8.598, 3.037], [3.894, 5.933, 0.163], [7.863, 5.073, 8.378], [5.163, 10.169, 3.653], [0.355, 2.591, 0.244], [0.207, 10.261, 5.412], [3.191, 6.856, 7.847], [7.953, 6.673, 3.89], [1.16, 5.299, 1.311], [3.844, 4.249, 4.422], [0.851, 0.055, 9.427], [5.251, 0.693, 10.291]], "Y": [[0.4, 3.011, 3.845], [2.99, 8.522, 1.145], [7.57, 9.935, 5.316], [7.315, 3.175, 5.351], [8.273, 1.343, 8.189], [1.274, 6.438, 4.631], [9.763, 8.118, 10.345], [6.5, 8.567, 1.337], [4.847, 10.277, 7.302], [4.765, 3.438, 8.034], [6.46, 4.965, 1.248]]}}, "run_times": ["a learned potential's quench at 7 K/ps in LAMMPS, 4 melts to a run, 4 runs (399 to 404 atoms): 2,206 to 2,226 s each on 4 vCPUs (AMD EPYC).", "a learned potential's quench of 6 small cells in LAMMPS (79 atoms): 130 s on 4 vCPUs (AMD EPYC).", "r²SCAN relaxation, 6 runs (79 to 82 atoms): 41 to 88 s each on 16 vCPUs (Intel Xeon).", "r²SCAN single point, 6 runs (79 to 82 atoms): 11 to 23 s each on 16 vCPUs (Intel Xeon).", "HSE06 single point, 6 runs (79 to 82 atoms): 31 to 44 s each on 16 vCPUs (Intel Xeon)."]}